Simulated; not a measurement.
{"formula": "Y2RhSbO7", "space_group": "Imma", "property": "elastic stiffness", "method": {"name": "r²SCAN, from the stresses under strains of about 1% with the atoms relaxed, at 0 K", "program": "dft", "known_error": "In our tests of r²SCAN on semiconductors and insulators without moments, the bulk modulus was typically 6% from the measured one (167 crystals), and the shear modulus 4%, mostly too high (57)."}, "notes": ["The constants are the independent ones, in Voigt's notation, with x along a and y in the plane of a and b.", "The first three moduli are a polycrystal's, as Hill's means of Reuss's and Voigt's bounds, and they give the sound speeds and the Debye temperature. The hydrostatic bulk modulus is a single crystal's, in the limit of zero pressure. The minimum conductivity is Cahill's estimate of what vibrations alone would carry in the same solid fully disordered, at high temperature, and isn't the crystal's.", "An elastically stable crystal can still have unstable vibrations.", "The values leave out spin–orbit coupling.", "The remaining notes are on the crystal's structure and ground state.", "In our tests on compounds of Rh, Ir, Pd, Pt or Au with oxygen or a halogen, the gap in r²SCAN was typically 30 to 50% narrower than HSE06's, which may itself be too wide."], "values": {"bulk_modulus_GPa": 196, "shear_modulus_GPa": 106, "young_modulus_GPa": 269, "poisson_ratio": 0.27, "elastically_stable": true, "elastic_constants_GPa": {"C11": 328, "C12": 118, "C13": 113, "C22": 364, "C23": 140, "C33": 331, "C44": 119, "C55": 92.0, "C66": 104}, "density_g_per_cm3": 6.36, "hydrostatic_bulk_modulus_GPa": 195, "bulk_modulus_bounds_GPa": [195, 196], "shear_modulus_bounds_GPa": [105, 106], "universal_anisotropy_index": 0.05, "bulk_over_shear_modulus": 1.85, "young_moduli_along_x_y_z_GPa": [274, 288, 261], "linear_compressibilities_along_x_y_z_per_TPa": [1.92, 1.45, 1.75], "longitudinal_sound_speed_km_per_s": 7.27, "transverse_sound_speed_km_per_s": 4.08, "mean_sound_speed_km_per_s": 4.54, "debye_temperature_K": 587, "minimum_lattice_thermal_conductivity_W_per_m_K": 1.6}, "structure": {"cell": {"a": 7.197, "b": 7.319, "c": 10.195}, "sites": [["Y", "4a", 0, 0, 0], ["Y", "4c", 0.25, 0.25, 0.25], ["Rh", "4d", 0.25, 0.25, 0.75], ["Sb", "4b", 0, 0, 0.5], ["O", "4e", 0, 0.25, 0.1286], ["O", "4e", 0, 0.25, 0.4232], ["O", "4e", 0, 0.25, 0.8486], ["O", "16j", 0.2056, 0.0332, 0.6261]], "relaxed_in": "r²SCAN", "starting_structure": "a guess, made by putting other elements into another crystal's structure, and relaxing or resizing it with learned potentials"}, "ground_state": {"method": "r²SCAN", "program": "dft", "energy_above_hull_meV_per_atom": 0, "magnetic_order": "none"}, "run_times": {"this_property": ["r²SCAN relaxation in a fixed cell for the elastic constants, 6 runs (22 atoms, 4×4×4 k-mesh, 4 steps): 14 to 16 s each on 16 vCPUs (AMD EPYC), summing to 89 s."]}}